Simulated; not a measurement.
{"film": "amorphous In–Mg oxide (In:Mg = 5:1)", "defect": "an oxygen vacancy", "series": "Oxygen vacancies in amorphous In–Mg oxide (In:Mg = 5:1), from site to site", "method": "Plane-wave PAW DFT in our DFT code, at the one k-point (¼, ¼, ¼) and at the film's own fixed lattice. r²SCAN found the structures, with the middle of a smooth cutoff at 330 eV in the searches and then at 540 eV. HSE06, DD-PBE0 and HISS are single points at those structures, at 510 eV. DD-PBE0 has 1/ε∞ = 0.254 of exact exchange, by the film's calculated ε∞, and HISS is a double range-separated hybrid. An even number of electrons was relaxed without spin, and then tested for a lower magnetic state in r²SCAN, but in the hybrids only at saddles with a narrow gap. \"HSE06, relaxed\" is no single point, but has each structure converged again in HSE06. At each charge DFT relaxed starting structures about the site, and for a full shell that stayed there a learned potential proposed more. The lowest form at the site was taken, which needn't be the lowest in the cell. Where hops were searched, it then settled, step by step, into any lower minimum that it reaches with its electrons kept, either over less than 0.2 eV or, if that minimum is no hop away, by a way no higher than its lowest hop. Values are for the settled form unless they say otherwise. A vacancy lies at that O site of the perfect film which is left over when all O are matched to those by the least movement, so it can move while trapped electrons stay on some of the same metals. An ionised one often settles at another site, and its main level then includes that move. Annealing, which wasn't done, would let an ionised one find lower sites and the glass close up further about it, and so raise its levels. Where no other start held two electrons, some moved metals or an O by 1 to 3 Å to make room for them, and how fast such a form arises is unknown. A hop moves an O or H by over 1.5 Å to another site, or changes what an H is bonded to. It keeps any trapped electrons at every minimum and saddle on its way, and in r²SCAN has a barrier back of at least 0.15 eV. Its barrier is r²SCAN's highest saddle over the start, with no zero-point energy or correction for images. Where it has several, those within 0.1 eV of that one were tested too, and some lower ones, as where its prefactor is large. Its rate adds the waiting time over any of them that lengthens the wait by a quarter or more in some method. An untested one may still be the slowest. A rate is along that one way, and counts no time in any minimum but the start. A hop's end may fall further. A single hop may be undone, so these aren't the activation energies of diffusion. Climbing-image nudged elastic bands (NEBs) ran towards the likeliest neighbouring minima. A saddle was sought at each hump, and any that converged was relaxed down both sides, until saddles, or NEBs with no hump, joined the two ends, or a few rounds had run. The lowest hops found are given, with each sort of end in turn. Rates are from harmonic transition-state theory with quantum modes and no thermal expansion, times Skodje and Truhlar's tunnelling factor for a parabolic barrier. A prefactor is one saddle's rate divided by exp(−barrier/kT), so it includes the zero-point energy, which the barrier leaves out. Every method's rate has r²SCAN's prefactor, in which any other mode within 15 cm⁻¹ of zero counts as 15. The modes are the whole cell's, at the lower cutoff. Structures and charges are r²SCAN's. A metal counts as bonded to O and to H within 2.65 and 2.45 Å for In and 2.65 and 2.45 Å for Mg. A bond to O is broken or made if it passes that by 0.15 Å on both sides. Coordinates are in Å from the O, the vacant site, the H or the middle of two H.", "film's_making": "The film is modelled by 6 cubic and periodic cells of 145 atoms, with no surface and no hydrogen of their own. They're fully oxidised (In at +3, Mg at +2), so no cation dopes them, and they have no carriers. A learned potential cooled each from a melt, at 30 K/ps from 1,900 to 700 K, at no pressure. Its cations began mixed at random, and cells so small can't show whether they would separate. 2 more of this film's cells were dropped for beginning to crystallise. r²SCAN relaxed the cells to zero pressure, though a cube keeps a shear stress, mostly of 1 to 2 GPa, and aged them: it put a vacancy (neutral, and +2) or a proton at each O, or a hydride beside each metal atom, relaxed, undid that and relaxed again, and kept forms that were over 0.04 eV lower with no O–O or metal–metal bond. A wider search can still find lower ones. A sputtered or ALD film isn't made so, and its structure may differ.", "known_errors": "A random sample of defects was repeated, across some tens of amorphous oxides of In or Sn with various other cations. At the same structures, 55 r²SCAN barriers differed in VASP by 0.04 eV (root mean square; 5% of their mean). Against the RPA at the same structures, 227 barriers differed by 14% of their mean in r²SCAN, 8% in HSE06, 7% in DD-PBE0 and 18% in HISS (root mean squares). On average r²SCAN's were 7% lower, and HISS's 7% higher. The following tests are of the same methods in amorphous In–Ga–Zn oxides, and not in this film. At 34 sites r²SCAN's search was repeated with twice the effort and another seed. Of their 50 lowest barriers, 37 stayed within 0.05 eV. The rest moved by a median of 24%, and three several-fold, mostly as the defect began in another form. At the full cutoff and with opposite finite differences, 12 hops' r²SCAN prefactors moved by 0.08 of a decade (root mean square; 20%), but the harmonic approximation itself wasn't tested. Converged again in cells eight times as large, in r²SCAN at the lower cutoff, 61 barriers moved by 0.10 eV (root mean square; 12% of their mean), and most where the defect rearranges the film widely. Nine more had saddles whose filled level lay over r²SCAN's conduction edge or within 0.3 eV of it, and at least four of those ionised. Even with their electrons kept at the defect, the nine fell by 25% on average (17% in HSE06 at those structures), and two by over 75%. ", "lab_check": "Nothing that this method gives for defects in this film has been checked against measurements. Against six measured amorphous oxides with Sn or Mg, HSE06's gaps were on average 31% too narrow, and HISS's and DD-PBE0's 12 and 15% off (root mean squares). What follows is of the same method in oxides of In, Ga and Zn alone. We found no measured barrier or rate that is known to be this defect's, so these values are unchecked. Models of films' anneals and transistors' drift that were built on like calculations have missed their tests against measurements.", "cell": {"atoms": "In50 Mg10 O85", "side_Å": 12.35, "film's_density_g/cm³": 6.47}, "site": "cell 6, site 110 (In3Mg), an O that was chosen at random, apart from its cell's others", "charges": [{"charge": "+2", "start": {"vacant_O_site_in_the_perfect_film": {"its_metals_(and_how_many_O_each_has)": "Mg at 2.05 Å (5 O), In at 2.13 Å (5 O), In at 2.19 Å (6 O), In at 2.21 Å (6 O)", "Bader_charge_e": -1.36, "electron's_potential_energy_over_the_mean_at_O_eV": 0.32}}, "search": "12 relaxations at neighbouring places, 17 NEBs and 17 saddles", "hops": [{"hop": "the vacancy moves", "saddles_on_the_way": 1, "film's_change": {"furthest_move": "O by 2.79 Å", "move_over_0.5_Å": "5 O", "bonds_broken": "4 In–O and 1 Mg–O", "bonds_made": "3 In–O and 1 Mg–O"}, "saddle": {"its_unstable_mode_moves_most": "O", "moving_O's_metals": "Mg at 2.04 Å (5 O), In at 2.06 Å (5 O), In at 2.15 Å (5 O)", "atoms_within_3.5_Å_of_the_moving_O_xyz": "O 0.00 0.00 0.00; Mg 2.00 -0.01 0.40; In -1.96 -0.62 -0.04; In -0.09 1.77 -1.21; O 1.59 2.02 0.15; In 0.05 -0.86 2.51; O -1.16 -2.09 1.33; O -2.03 0.80 -1.79; O 2.07 -1.98 -0.10; In 0.98 -1.82 -2.02; O 1.60 0.11 -2.43; O 1.86 0.08 2.36; O -2.75 0.91 1.16; In 1.25 2.34 2.11; O -0.24 -3.25 -1.13", "imaginary_wavenumber_cm⁻¹": 90}, "end": {"metals_about_the_emptied_site": "In3"}, "end_over_the_start_eV": {"r²SCAN": 0.47, "HSE06": 0.49, "DD-PBE0": 0.49, "HISS": 0.43, "HSE06, relaxed": 0.48}, "barrier_eV": {"r²SCAN": 0.68, "HSE06": 0.75, "DD-PBE0": 0.75, "HISS": 0.77, "HSE06, relaxed": 0.74}, "barrier's_range_across_methods": {"eV": 0.09, "percent_of_their_mean": 12}, "zero-point_change_eV": -0.01, "rates": {"100 °C": {"prefactor_THz": 2.2, "log10_of_the_rate_per_second": {"r²SCAN": 3.2, "HSE06": 2.3, "DD-PBE0": 2.2, "HISS": 2.0, "HSE06, relaxed": 2.4}, "range_in_decades": 1.2}, "250 °C": {"prefactor_THz": 2.2, "log10_of_the_rate_per_second": {"r²SCAN": 5.8, "HSE06": 5.1, "DD-PBE0": 5.1, "HISS": 5.0, "HSE06, relaxed": 5.2}, "range_in_decades": 0.9}, "400 °C": {"prefactor_THz": 2.1, "log10_of_the_rate_per_second": {"r²SCAN": 7.3, "HSE06": 6.7, "DD-PBE0": 6.7, "HISS": 6.6, "HSE06, relaxed": 6.8}, "range_in_decades": 0.7}}}, {"hop": "the vacancy moves", "saddles_on_the_way": 1, "film's_change": {"furthest_move": "O by 3.02 Å", "move_over_0.5_Å": "6 O, 2 Mg and 2 In", "bonds_broken": "1 In–O and 4 Mg–O", "bonds_made": "5 In–O and 2 Mg–O"}, "saddle": {"its_unstable_mode_moves_most": "O", "moving_O's_metals": "Mg at 1.83 Å (5 O), In at 1.96 Å (5 O), In at 2.13 Å (6 O)", "atoms_within_3.5_Å_of_the_moving_O_xyz": "O 0.00 0.00 0.00; Mg 0.99 0.00 -1.54; In -0.96 -0.88 1.46; In -0.08 2.07 0.47; O 0.54 2.02 -1.60; O -0.06 1.10 2.42; O -2.02 1.85 -0.46; O -2.14 -1.91 -0.09; O 1.11 -2.08 -1.64; O 0.24 -2.60 1.54; In -3.01 -0.35 -1.22; O 2.12 2.36 0.93; O 2.97 0.43 -1.51; In -0.28 -3.35 -0.56; Mg 1.95 1.23 2.56", "imaginary_wavenumber_cm⁻¹": 95}, "end": {"metals_about_the_emptied_site": "In2Mg2"}, "end_over_the_start_eV": {"r²SCAN": -0.05, "HSE06": 0.16, "DD-PBE0": 0.16, "HISS": 0.33, "HSE06, relaxed": 0.16}, "barrier_eV": {"r²SCAN": 0.77, "HSE06": 0.87, "DD-PBE0": 0.87, "HISS": 0.93, "HSE06, relaxed": 0.88}, "barrier's_range_across_methods": {"eV": 0.15, "percent_of_their_mean": 18}, "zero-point_change_eV": -0.01, "rates": {"100 °C": {"prefactor_THz": 1.6, "log10_of_the_rate_per_second": {"r²SCAN": 1.7, "HSE06": 0.4, "DD-PBE0": 0.4, "HISS": -0.3, "HSE06, relaxed": 0.3}, "range_in_decades": 2.1}, "250 °C": {"prefactor_THz": 1.6, "log10_of_the_rate_per_second": {"r²SCAN": 4.7, "HSE06": 3.8, "DD-PBE0": 3.8, "HISS": 3.3, "HSE06, relaxed": 3.7}, "range_in_decades": 1.5}, "400 °C": {"prefactor_THz": 1.6, "log10_of_the_rate_per_second": {"r²SCAN": 6.4, "HSE06": 5.7, "DD-PBE0": 5.7, "HISS": 5.3, "HSE06, relaxed": 5.6}, "range_in_decades": 1.1}}}, {"hop": "the vacancy moves", "saddles_on_the_way": 1, "film's_change": {"furthest_move": "O by 2.17 Å", "move_over_0.5_Å": "6 O", "bonds_broken": "3 In–O and 1 Mg–O", "bonds_made": "5 In–O"}, "saddle": {"its_unstable_mode_moves_most": "O", "moving_O's_metals": "Mg at 1.93 Å (4 O), In at 2.06 Å (5 O), In at 2.27 Å (5 O)", "atoms_within_3.5_Å_of_the_moving_O_xyz": "O 0.00 0.00 0.00; Mg 0.98 -1.06 1.28; In -1.64 1.18 -0.39; In 1.82 -0.14 -1.35; O 2.67 -0.26 0.59; O 0.54 -1.20 -2.53; O -2.16 0.95 1.71; O 1.86 2.00 -1.14; O 0.78 -2.86 0.52; In -0.30 -2.68 -1.42; In -0.40 1.42 2.69; O 0.36 -0.71 3.04; O -1.31 1.48 -2.53; In 2.43 1.89 0.91; O -1.15 3.22 -0.27; O -3.36 -0.01 -0.94", "imaginary_wavenumber_cm⁻¹": 84}, "end": {"metals_about_the_emptied_site": "In3Mg"}, "end_over_the_start_eV": {"r²SCAN": 0.29, "HSE06": 0.28, "DD-PBE0": 0.28, "HISS": 0.22, "HSE06, relaxed": 0.28}, "barrier_eV": {"r²SCAN": 0.87, "HSE06": 0.91, "DD-PBE0": 0.91, "HISS": 0.95, "HSE06, relaxed": 0.88}, "barrier's_range_across_methods": {"eV": 0.08, "percent_of_their_mean": 9}, "zero-point_change_eV": -0.01, "rates": {"100 °C": {"prefactor_THz": 7.4, "log10_of_the_rate_per_second": {"r²SCAN": 1.2, "HSE06": 0.6, "DD-PBE0": 0.6, "HISS": 0.1, "HSE06, relaxed": 1.0}, "range_in_decades": 1.1}, "250 °C": {"prefactor_THz": 7.5, "log10_of_the_rate_per_second": {"r²SCAN": 4.5, "HSE06": 4.1, "DD-PBE0": 4.1, "HISS": 3.7, "HSE06, relaxed": 4.4}, "range_in_decades": 0.8}, "400 °C": {"prefactor_THz": 7.5, "log10_of_the_rate_per_second": {"r²SCAN": 6.4, "HSE06": 6.1, "DD-PBE0": 6.1, "HISS": 5.8, "HSE06, relaxed": 6.3}, "range_in_decades": 0.6}}}]}], "note_on_the_runs": "A run of rough relaxations has up to four, with the time of all and the steps of the longest.", "run_times": ["rough r²SCAN relaxations of a search, in our DFT code, 3 runs (144 atoms): 467 to 1,150 s each on 4 vCPUs (AMD EPYC, Intel Xeon).", "rough r²SCAN bands, with their saddles and descents, in our DFT code, 17 runs (144 atoms): 149 to 2,446 s each on 4 vCPUs (AMD EPYC, Intel Xeon).", "r²SCAN saddle search and single point, in our DFT code, 3 runs (144 atoms): 162 to 339 s each on 8 vCPUs (AMD EPYC, Intel Xeon).", "single points in HSE06, DD-PBE0, HISS, with the search for lower states, in our DFT code, 6 runs (144 atoms): 37 to 45 s each on one H100.", "HSE06 saddle search and single point, in our DFT code, 3 runs (144 atoms): 25 to 37 s each on one H100.", "r²SCAN relaxation and single point, in our DFT code, 3 runs (144 atoms): 133 to 265 s each on 8 vCPUs (AMD EPYC, Intel Xeon).", "HSE06 relaxation and single point, in our DFT code, 3 runs (144 atoms): 20 to 33 s each on one H100.", "the whole cell's rough r²SCAN force constants, by finite differences, in our DFT code, 4 runs (144 atoms): 131 to 171 s each on one H100."]}